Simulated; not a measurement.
{"formula": "RaSr2O3", "space_group": "P-3m1", "property": "band gap", "method": {"name": "HSE06, without phonons or spin–orbit coupling, but for the values that name the coupling", "program": "dft", "known_error": "In our tests on 150 semiconductors to which it gave 1 to 4 eV, HSE06 missed the measured gap by 0.3 eV on average, and was up to about 1 eV too narrow in ionic ones."}, "notes": ["The change that spin–orbit coupling makes to the gap is from HSE06 made self-consistent with it.", "In our tests on 16 gaps under 4 eV, HSE06 with the coupling was 0.2 eV narrower than measured on average, and it can be 1 eV narrower in an ionic crystal.", "The remaining notes are on the crystal's structure and ground state.", "Nearly all the compounds of Ra from which the hull is built are copies of like elements' compounds, so a missing competing phase is likelier than usual."], "values": {"band_gap_eV": 4.0, "gap_type": "direct", "valence_top_at": "M", "conduction_bottom_at": "M", "least_direct_gap_eV": 4.0, "band_gap_with_spin_orbit_eV": 3.88, "least_direct_gap_with_spin_orbit_eV": 3.88}, "structure": {"cell": {"a": 3.769, "c": 9.33}, "sites": [["Ra", "1a", 0, 0, 0], ["Sr", "2d", "1/3", "2/3", 0.3438], ["O", "1b", 0, 0, 0.5], ["O", "2d", "1/3", "2/3", 0.8121]], "relaxed_in": "r²SCAN", "starting_structure": "a guess, made by putting other elements into another crystal's structure, with its cell estimated from like compounds, by learned potentials and a fit to DFT's volumes"}, "ground_state": {"method": "r²SCAN", "program": "dft", "energy_above_hull_meV_per_atom": 43, "band_gap_eV": 3.07, "band_gap_with_spin_orbit_eV": 2.98, "magnetic_order": "none"}, "run_times": {"this_property": ["HSE06 single point with band energies (6 atoms, 50 k-points, bands at 4 k-points): 9 s on 16 vCPUs (Intel Xeon).", "HSE06 single point (6 atoms, 36 k-points): 7 s on 16 vCPUs (Intel Xeon).", "HSE06+SOC single point (6 atoms, 36 k-points): 75 s on 16 vCPUs (Intel Xeon).", "Together these used 24 vCPU-minutes."]}}